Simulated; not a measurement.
{"property": "nucleation of a metal on a surface: a small cluster, flat against heaped", "metal": "Zn", "atoms": 3, "substrate": "bare α-Al₂O₃(0001)", "series": ["Zn clusters on bare α-Al₂O₃(0001), by the number of atoms", "Clusters of 3 atoms on bare α-Al₂O₃(0001), by the metal", "Clusters of 3 Zn atoms, by the substrate"], "slab": "The slab was cut from the bulk crystal, with 4 Al–O₃–Al layers, of which the lowest is held. Its back is bare and relaxed. Its cell has 140 atoms.", "method": "Plane-wave PAW DFT, with a dipole correction, a 2×2 k-mesh and 0.03 eV of Gaussian smearing, from which the energies are extrapolated to none. r²SCAN+rVV10 (cutoff 570 eV) chose the structures. PBEsol (510 eV) and rev-vdW-DF2 (510 eV) relaxed those again wherever they give a value, with no wider search. All are on r²SCAN+rVV10's lattice. In the DFT code each final energy had a search for lower electronic states with collinear spins, which doesn't try every magnetic order. There is no spin–orbit, zero-point or thermal term, and no vibrations were calculated. The free atom is in each method's lowest state, which needn't be the real atom's.", "search": "The learned potentials PET-MAD-S v1.6.0 and PET-OMat-S v1.0.0 (with D3) and a third one relaxed 370 random, grown and altered starts, and any that split or came within 4.3 Å of its periodic image was dropped. r²SCAN+rVV10 at 450 eV on a 1×1 k-mesh shifted off Γ began to relax 17 of their low structures, and went on with 8, of which 4 had the full settings. A potential also chose some of the relaxations' steps, but every structure here ends on DFT's own forces (at most 0.06 eV/Å, or 0.08 in the other relaxed methods).", "definitions": "A cluster is heaped if an atom sits on top of others, or stands over 1.2 Å above one and clearly further from the slab, so an upright one counts. Any other is called flat, and can be tilted, puckered or even three-dimensional. Either may be a saddle. One under which a bond of the slab has parted counts apart, as reacted. Reactions, alloying and defects weren't searched for. But for their difference, the energies are of the lower of flat and heaped, and a positive binding is a gain.", "known_errors": "This method missed our own marks against measurements. In r²SCAN+rVV10, dimers' binding on metals had a median error of 47% (0.09 eV; always guessing the measured median gives 34%), too strong in 6 of 14, with the right sign in 10 of 11 changes over 0.1 eV. Lone atoms' binding, nearly all on metals, had a median error of 26% (0.53 eV; always guessing the measured median gives 15%), too strong in 21 of 26, with the right sign in 48 of 62 changes over 0.1 eV. Whether the flat cluster of six is the lower gave the observed wetting in 50 of 59 pairs, and wrongly said 'wets' in 9 and 'does not wet' in 0, while guessing that metals alone are wetted gets 50. No nitride, silica or passivated face was among these. A search of twice the effort from another seed, on 25 random pairs of this sort, ended over 0.1 eV lower for 8 of 129 structures and as much higher for 1 (by at most 1.2 eV, or 11% of that one's binding against free atoms). It found 6 forms that the first hadn't, and missed 3. With a denser mesh (and a metal one layer thicker) or a wider sheet, the binding per atom of 12 clusters of four against free atoms moved by at most 0.09 eV (2%). Heaped less flat moved by at most 0.11 eV (10% of its mean size), but for one case whose new search missed the lowest heap, by 2.0 eV.", "doubts": ["Some of these results are doubtful; see the notes after them."], "note": "Its flat form's atoms differ in height by 1.0 Å, so that form isn't a level layer.", "energies_eV": {"heaped less flat, for the whole cluster (positive if flat is lower)": {"r²SCAN+rVV10": 0.22, "PBEsol": 0.2, "rev-vdW-DF2": 0.15}, "binding per atom, against lone adatoms": {"r²SCAN+rVV10": 0.37, "PBEsol": 0.33, "rev-vdW-DF2": 0.11}, "binding of the last atom, against a lone adatom": {"r²SCAN+rVV10": 0.56, "PBEsol": 0.53, "rev-vdW-DF2": 0.23}, "energy per atom over the bulk metal": {"r²SCAN+rVV10": 0.94, "PBEsol": 0.97, "rev-vdW-DF2": 0.69}, "binding per atom, against free atoms": {"r²SCAN+rVV10": 0.75, "PBEsol": 0.61, "rev-vdW-DF2": 0.42}}, "agreement_on_the_sign": {"heaped less flat, for the whole cluster (positive if flat is lower)": "all 3 methods agree", "binding per atom, against lone adatoms": "all 3 methods agree"}, "structures_in_r²SCAN+rVV10": {"surface_cell_ang": [[12.58, 0.0], [-6.29, 10.89]], "flat": {"shape": "planar", "raised_atoms": 0, "distances_between_neighbours_ang": [2.5, 2.63, 2.66], "each_atom's_nearest_in_the_slab_ang": ["Al 2.50", "O 2.04", "O 2.35, Al 2.68"], "heights_over_the_clean_slab's_highest_atom_but_H_ang": [2.61, 1.6, 1.99], "largest_move_of_a_slab_atom_but_H_ang": 0.75, "bader_charge_e": 0.15, "atoms'_Hirshfeld_moments_muB": [0.0, 0.0, 0.0], "moment_of_the_cell_muB": 0.0, "highest_filled_and_lowest_empty_level_on_the_mesh_from_the_vacuum_eV": [-4.64, -2.77], "binding_within_the_cluster_lifted_off_and_frozen_eV": 0.43, "binding_of_that_frozen_cluster_to_the_slab_eV": 1.82, "distance_to_its_periodic_image_ang": 10.0, "atoms_from_its_middle_ang": ["Zn 0.92 1.00 0.54", "Zn -1.32 0.50 -0.46", "Zn 0.39 -1.50 -0.08"], "nearest_slab_atoms_ang": ["O -2.38 0.60 -2.20", "O -0.57 -1.55 -2.22", "O 0.18 1.07 -2.24", "Al 1.49 2.10 -1.63", "Al 2.31 -2.52 -1.65", "O 2.09 -0.92 -2.27", "Al -2.17 -1.06 -2.81", "O 1.08 -3.59 -2.23", "O -1.48 3.05 -2.18", "Al -1.22 1.63 -3.38", "Al 0.60 -0.47 -3.11"]}, "heaped": {"shape": "planar", "raised_atoms": 1, "distances_between_neighbours_ang": [2.46, 2.46], "each_atom's_nearest_in_the_slab_ang": ["O 2.08, O 2.30", "O 3.53", "Al 2.47"], "heights_over_the_clean_slab's_highest_atom_but_H_ang": [1.56, 3.19, 2.74], "largest_move_of_a_slab_atom_but_H_ang": 0.63, "bader_charge_e": 0.13, "atoms'_Hirshfeld_moments_muB": [0.0, 0.0, 0.0], "moment_of_the_cell_muB": 0.0, "highest_filled_and_lowest_empty_level_on_the_mesh_from_the_vacuum_eV": [-4.06, -2.26], "binding_within_the_cluster_lifted_off_and_frozen_eV": 0.02, "binding_of_that_frozen_cluster_to_the_slab_eV": 2.0, "distance_to_its_periodic_image_ang": 8.6, "atoms_from_its_middle_ang": ["Zn 1.98 0.47 -0.94", "Zn 0.18 0.07 0.70", "Zn -2.16 -0.54 0.24"], "nearest_slab_atoms_ang": ["O 1.94 1.64 -2.66", "O 1.03 -0.75 -2.64", "O 3.57 -0.35 -2.62", "Al -3.21 -0.86 -1.98", "Al 2.20 0.17 -3.88", "O -1.68 -1.45 -2.67", "Al 0.37 2.29 -3.12", "Al 4.91 0.69 -2.48", "Al 1.28 -2.43 -2.53"]}}, "lone_adatom": {"binding_against_the_free_atom_eV": {"r²SCAN+rVV10": 0.38, "PBEsol": 0.29, "rev-vdW-DF2": 0.31}, "in_r²SCAN+rVV10": {"each_atom's_nearest_in_the_slab_ang": ["Al 2.66, O 2.73, O 2.78"], "heights_over_the_clean_slab's_highest_atom_but_H_ang": [2.24], "largest_move_of_a_slab_atom_but_H_ang": 0.23, "bader_charge_e": 0.04, "atoms'_Hirshfeld_moments_muB": [0.0], "moment_of_the_cell_muB": 0.0, "highest_filled_and_lowest_empty_level_on_the_mesh_from_the_vacuum_eV": [-5.87, -2.45]}}, "free_atom's_unpaired_electrons": {"r²SCAN+rVV10": 0.0, "PBEsol": 0.0, "rev-vdW-DF2": 0.0, "HSE06+D3(BJ)": 0.0}, "bulk_metal_cohesive_energy_eV": {"r²SCAN+rVV10": 1.69, "PBEsol": 1.58, "rev-vdW-DF2": 1.1}, "clean_slab_in_r²SCAN+rVV10": {"band_edges_from_the_vacuum_on_a_3x3_mesh_through_Gamma_eV": [-6.64, -1.28]}, "other_runs": "Those of the lone adatom, the clean slab and the other references are in this pair's record of two atoms, and each smaller cluster's in its own.", "notes_on_the_results": {"doubts": ["Under the heaped cluster of 2, a slab atom over 4.5 Å away moved by 0.6 Å, so its energy may include a change of the surface itself.", "The program questioned the state or energy of the lone adatom in HSE06+D3(BJ) (dispersion_reference_change)."]}, "run_times": ["relaxations with a learned potential, and not DFT, 4 runs (143 atoms): 1 to 11 s each on one shared H100.", "search for a cluster's structures on the learned potential PET-MAD-S v1.6.0 (143 atoms): 1,526 s on 8 vCPUs (AMD EPYC).", "search for a cluster's structures on the learned potential PET-OMat-S v1.0.0 (143 atoms): 922 s on 8 vCPUs (AMD EPYC).", "r²SCAN+rVV10 points of a first look at a cluster, in the DFT code, 7 runs (143 atoms): 87 to 397 s each on 8 vCPUs (AMD EPYC, Intel Xeon).", "r²SCAN+rVV10 points of a first look at a cluster (first steps chosen on PET-MAD-S v1.6.0, corrected to them), in the DFT code, 6 runs (143 atoms): 119 to 543 s each on 8 vCPUs (AMD EPYC, AMD EPYC 9755, Intel Xeon).", "r²SCAN+rVV10 points of a first look at a cluster (first steps chosen on PET-OMat-S v1.0.0, corrected to them), in the DFT code, 4 runs (143 atoms): 104 to 165 s each on 8 vCPUs (AMD EPYC, AMD EPYC 9755).", "r²SCAN+rVV10 points that relax a cluster (first steps chosen on PET-OMat-S v1.0.0, corrected to them), in the DFT code, 2 runs (143 atoms): 93 to 96 s each on 8 vCPUs (AMD EPYC, AMD EPYC 9755).", "r²SCAN+rVV10 points that relax a cluster, in the DFT code, 5 runs (143 atoms): 28 to 93 s each on 8 vCPUs (AMD EPYC, AMD EPYC 9755, Intel Xeon).", "r²SCAN+rVV10 points that relax a cluster (first steps chosen on PET-MAD-S v1.6.0, corrected to them), in the DFT code (143 atoms): 321 s on 8 vCPUs (Intel Xeon).", "r²SCAN+rVV10 points that relax a cluster, with the search for lower states (first steps chosen on PET-MAD-S v1.6.0, corrected to them), in the DFT code (143 atoms): 536 s on 16 vCPUs (Intel Xeon).", "r²SCAN+rVV10 points that relax a cluster, with the search for lower states (first steps chosen on PET-OMat-S v1.0.0, corrected to them), in the DFT code (143 atoms): 488 s on 16 vCPUs (AMD EPYC 9755).", "r²SCAN+rVV10 points that relax a cluster, with the search for lower states, in the DFT code, 2 runs (143 atoms): 516 to 561 s each on 16 vCPUs (Intel Xeon, Intel Xeon 6975P-C).", "PBEsol points that relax a cluster, with the search for lower states (first steps chosen on PET-MAD-S v1.6.0, corrected to them), in the DFT code (143 atoms): 379 s on 16 vCPUs (AMD EPYC 9755).", "rev-vdW-DF2 points that relax a cluster, with the search for lower states (first steps chosen on PET-MAD-S v1.6.0, corrected to them), in the DFT code (143 atoms): 212 s on 16 vCPUs (Intel Xeon 6975P-C).", "r²SCAN+rVV10 single points of a cluster lifted off its slab, with the search for lower states, in the DFT code, 2 runs (3 atoms): 95 to 107 s each on 8 vCPUs (AMD EPYC 9755).", "PBEsol points that relax a cluster, with the search for lower states, in the DFT code (143 atoms): 289 s on 16 vCPUs (AMD EPYC 9755).", "rev-vdW-DF2 points that relax a cluster, with the search for lower states, in the DFT code (143 atoms): 363 s on 16 vCPUs (Intel Xeon)."]}